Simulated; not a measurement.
{"formula": "SrS4O13", "space_group": "C2/c", "property": "effective masses", "method": {"name": "r²SCAN without spin–orbit coupling or phonons, as the bare bands' conductivity masses, averaged over each edge's carriers at 300 K", "program": "The DFT code and BoltzTraP2 26.3.1", "known_error": "We have no test on bands as narrow as its holes', whose masses depend strongly on the functional, and whose real carriers often hop as small polarons, while in our tests the electrons' masses of 12 semiconductors were 8% off HSE06's."}, "notes": ["A carrier's mass is the harmonic mean over directions.", "The distance to the next band is the least at one k-point, among the states within 0.1 eV of the edge.", "A density-of-states mass gives the effective density of states at 300 K, and can lie under the conductivity mass where a band isn't parabolic.", "Values are capped at 50 mₑ. A heavier mass is only rough, and the interpolation's noise can make it far too light.", "The remaining notes are on the crystal's structure and ground state.", "The gap in r²SCAN is typically 20 to 30% too narrow, by our tests."], "caution": "Some of these results are doubtful; see the notes after them.", "values": {"electron_mass_mₑ": 0.83, "electron_masses_by_direction_mₑ": {"along b": 0.73, "at 14° from [101]": 0.79, "at 12° from [10−1]": 1.0}, "electron_density_of_states_mass_mₑ": 0.8, "effective_density_of_conduction_states_at_300_K_per_cm3": 1.8e+19, "conduction_bottom_at": "Γ", "distance_to_the_next_conduction_band_eV": 0.36, "hole_mass_mₑ": 17, "hole_masses_by_direction_mₑ": {"at 3° from c": 7.2, "at 3° from the normal to the bc plane": 44, "along b": "over 50"}, "hole_density_of_states_mass_mₑ": 15, "effective_density_of_valence_states_at_300_K_per_cm3": 1.4e+21, "valence_top_at": "Γ", "distance_to_the_next_valence_band_eV": 0.0}, "structure": {"cell": {"a": 9.079, "b": 11.556, "c": 9.392, "beta": 98.34}, "sites": [["Sr", "4e", 0, 0.1926, 0.25], ["S", "8f", 0.1006, 0.3307, 0.8845], ["S", "8f", 0.2389, 0.0534, 0.5778], ["O", "4e", 0, 0.6045, 0.25], ["O", "8f", 0.006, 0.2611, 0.9577], ["O", "8f", 0.1254, 0.0072, 0.1388], ["O", "8f", 0.1456, 0.4373, 0.9756], ["O", "8f", 0.1537, 0.3837, 0.3256], ["O", "8f", 0.1987, 0.1017, 0.4371], ["O", "8f", 0.2223, 0.2775, 0.8298]], "relaxed_in": "r²SCAN", "starting_structure": "a guess, made by putting other elements into another crystal's structure, and relaxing or resizing it with learned potentials"}, "ground_state": {"method": "r²SCAN", "program": "dft", "energy_above_hull_meV_per_atom": 0, "magnetic_order": "none"}, "notes_on_the_results": {"notes": ["Holes, whose edge lies at Γ: 7.15 mₑ at 3° from c, 43.5 at 3° from the normal to the bc plane and 59 along b, with a harmonic mean of 16.7. Their density-of-states mass, with all bands and valleys, is 14.5 mₑ. At the edge's own wavevector, the next band lies 0.08 eV lower. Among the states within 0.1 eV of the edge, that vertical distance falls to zero.", "A check of the slopes at some points suggests that the interpolation makes the holes about 9% too heavy."]}, "run_times": {"this_property": ["r²SCAN single point with band energies, 5 runs (36 atoms, 18 k-points): from 13 s (bands at 42 k-points) to 47 s (bands at 320 k-points) on 16 vCPUs (AMD EPYC), summing to 2.6 min.", "r²SCAN single point with band energies (36 atoms, 18 k-points, bands at 1 k-point): 18 s on 4 vCPUs (AMD EPYC).", "BoltzTraP2, band interpolation and Boltzmann transport (36 atoms, 6 bands, 300 irreducible k-points): 4 s on 4 vCPUs (AMD EPYC).", "Together these used 43 vCPU-minutes."]}}